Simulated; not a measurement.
{"series": "Pairs of Si on a site of In with a defect on a site of In in zinc-blende InP, at the charge 0", "what_changes": "the partner", "about": "These values are gathered from the members' own records, and the series may have further members that aren't given here. A pair of members is compared in the methods that have both. The methods disagree on it if two put it in opposite orders, each by more than any stated margin, and it's otherwise too close to tell if one is within that margin. Signs are counted likewise. A percentage is null where the mean size is within the margin. Agreement between methods doesn't show that they're right.", "quantities": [{"quantity": "the relaxation volume, in Å³", "methods_and_checks": ["Plane-wave PAW DFT, from supercells' stresses, with each method on its own lattice. Against measurements, and as a share of their mean size, HSE06 missed the volumes of 12 dopants in Si, Ge, GaAs and diamond by 20% on average, the pressure shifts of 16 levels in Si, Ge, GaAs and InP by 19%, and the traceless dipoles of 6 defects in Si and diamond by 26%, with every clear sign right. Most of those levels' shifts are largely the band's own. No other host was checked, and so no oxide or nitride."], "members": [{"member": "Be on a site of In", "HSE06": -41.7, "DD-r²SCAN": -40.6, "r²SCAN": -41.4}, {"member": "Cd on a site of In", "HSE06": -17.4, "DD-r²SCAN": -17.3, "r²SCAN": -17.7}, {"member": "Mg on a site of In", "HSE06": -19.9, "DD-r²SCAN": -19.4, "r²SCAN": -19.9}], "agreement": {"margin": 0.7, "all methods": {"on_each_member's_sign": {"agree": 3, "disagree": 0}, "on_each_pair's_order": {"agree": 3, "disagree": 0}}, "DD-r²SCAN against HSE06": {"on_each_member's_sign": {"agree": 3, "disagree": 0}, "on_each_pair's_order": {"agree": 3, "disagree": 0}, "mean_difference": 0.567, "mean_absolute_difference_as_percent_of_the_mean_size": 2.2, "mean_absolute_difference_in_changes_between_members_as_percent_of_their_mean_size": 4.1}, "r²SCAN against HSE06": {"on_each_member's_sign": {"agree": 3, "disagree": 0}, "on_each_pair's_order": {"agree": 3, "disagree": 0}, "mean_difference": 0.0, "mean_absolute_difference_as_percent_of_the_mean_size": 0.8, "mean_absolute_difference_in_changes_between_members_as_percent_of_their_mean_size": 2.5}}}]}